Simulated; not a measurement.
{"material": "P6/mmm YSi₂(10-10) on Ama2 Sr₂GeSe₄(010)", "family": "metals on semiconductors and insulators", "design": {"substrate": "Sr2GeSe4", "film": "YSi2 P6/mmm", "fit": 1}, "method": "One abrupt interface between two stoichiometric slabs in vacuum, at 0 K, with the film strained to the substrate. Indices are on the axes of each space group's standard setting. Each crystal was relaxed beforehand in r²SCAN+rVV10 in VASP. The learned potential PET-MAD ranked its faces and endings, and with D3 chose the arrangement, and but for magnetic metals and some other magnets set the film's thinning and inner displacements and each slab's far face, which DFT holds as they are. r²SCAN+rVV10 in our DFT code (PAW, 480 eV, dipole correction) relaxed up to 6 Å on each side of the interface, and the same atoms of each slab alone, for up to three pairs of endings. The values are those of the pair with the highest work of separation less the cost of its two cuts, which is the potential's less what the bare slabs gain in DFT. Band edges are those of the unstrained bulk crystals in HSE06, plus any spin–orbit shift from r²SCAN in VASP, lined up by the atoms' potentials in each slab's middle, and followed to the interface along any field there.", "check_against_measurements": {"summary": "The barriers were compared with published measurements on 249 pairs, whatever face was measured and with a pair's two barriers related by its measured gap, and were 0.45 eV off for electrons and 0.53 for holes (root mean square), with the largest misses on wide gaps. Their differences between two substrates under one metal beat predicting none, though for electrons only narrowly without the gaps of over 5 eV, but those between two metals on one substrate didn't: they were 0.44 eV off against 0.38, though 70% of those measured at 0.2 eV or more had the right sign. The works were compared with those of 62 pairs, mostly from liquid drops on ceramics or glass and then raised by 28% (the median by which the solid metals' calculated surface energies exceed their liquids' measured surface tensions), and were 0.76 J/m² too high on average, most of all on nitrides, SiC and diamond, and their differences were worse than predicting none (1.04 against 0.54 J/m²). The dipole is unchecked. Where two metals' barriers were calculated to differ by 0.65 eV or more, the measured difference was typically a third of that, so a ranking of metals is the calculation's, and may not hold in real contacts. The 25 electron barriers that were calculated at 0.6 eV or less, with 1.5 eV or more for holes, were 0.5 eV too low on average. About a fifth of the library was added after this comparison: most of its magnets, ordered alloys and semimetals, every crystal of over 24 atoms, and those with Pr, Nd or a noble gas. Eleven electron barriers with those metals, seven of them Cr's, were then 0.77 eV off, or 0.43 without Cr on BN, which was 2.2 eV too low. Three more were stopped unfinished.", "properties": {"electron barrier": {"bar": "missed, with an error in a change of substrate of 0.63 eV, against a bar of 0.40 and 1.31 for predicting no change", "least_change_taken_as_resolved": "0.65 eV"}, "hole barrier": {"bar": "missed, with an error in a change of substrate of 0.80 eV, against a bar of 0.40 and 1.71 for predicting no change", "least_change_taken_as_resolved": "0.8 eV"}}, "failed": {"a barrier's change between two metals on one substrate": "an error of 0.44 eV, against a bar of 0.40 and 0.38 for predicting no change", "work of separation": "an error in a change of 1.04 J/m², against a bar of 0.45 and 0.54 for predicting no change"}}, "known_limit": "Against measurements of liquid metals on crystals with a gap, this method's works of separation did worse than predicting no change. They are those of ideal, clean faces, and can be many times the measured ones, above all on diamond, SiC and nitrides.", "warnings": ["Nothing tests how far the two crystals would react in time, or whether this interface could be grown. Other faces, endings or oxygen contents can give very different values."], "caution": "Some of these results are doubtful; see the notes after them.", "substrate": {"formula": "Sr2GeSe4", "space_group": "Ama2", "lattice_lengths_A": [10.294, 10.559, 7.439], "face": "(010)", "cells_in_the_ending": 1, "outer_planes_before_relaxing": "Sr, Se₂ at 0.8 Å, SrSe₂ at 2.2 Å, Ge at 2.4 Å (the cut goes through a plane of Sr₂, and leaves it partly filled, with Sr)", "on_the_relaxed_bare_face": "each element's outermost atom lies at a depth of 0.0 Å for Sr, 0.1 Å for Se and 1.7 Å for Ge", "hse06_gap_eV": 2.63, "r2scan_rvv10_gap_without_spin_orbit_coupling_eV": 2.13, "spin_orbit_coupling_included": true, "bare_ionisation_energy_eV": 4.97, "bare_electron_affinity_eV": 2.34}, "film": {"formula": "YSi2", "space_group": "P6/mmm", "lattice_lengths_A": [4.067, 4.067, 3.975], "face": "(10-10)", "cells_in_the_ending": 1, "outer_planes_before_relaxing": "Si, Y at 1.2 Å, Si at 2.3 Å", "on_the_relaxed_bare_face": "each element's outermost atom lies at a depth of 0.0 Å for Si and 1.1 Å for Y", "note": "The lattice lengths are the unstrained crystal's, and the bare levels the strained film's.", "bare_work_function_eV": 4.72}, "fit": "9 cells of YSi₂(10-10) on 2 of Sr₂GeSe₄(010), with [1-210] along [101], in 153.2 Å² and 220 atoms; the film is strained by +4.4% and +0.8% in the plane and −2.9% along its normal", "values": {"electron_barrier_eV": 1.45, "hole_barrier_eV": 1.19, "work_of_separation_J_per_m2": 0.41, "shortest_distance_across_A": 2.67, "interface_dipole_eV": 0.93}, "standard_errors": {}, "definitions": {"electron_barrier_eV": "The substrate's conduction edge less the Fermi level.", "hole_barrier_eV": "The Fermi level less the substrate's valence edge.", "work_of_separation_J_per_m2": "The energy to part the interface into two relaxed slabs, with the film still strained.", "shortest_distance_across_A": "The shortest distance between an atom of the substrate and one of the film.", "interface_dipole_eV": "How far joining raises the film's levels against the substrate's, from where a common vacuum level puts them."}, "search": ["the learned potential PET-MAD, with D3's dispersion, relaxed 32 placings, and has a work of separation of 0.43 J/m² for this one", "Sr₂GeSe₄ ends, before relaxing and in one cell of its face, in Sr, Se₂ at 0.8 Å, SrSe₂ at 2.2 Å, Ge at 2.4 Å (the cut goes through a plane of Sr₂, and leaves it partly filled, with Sr)", "YSi₂ ends, before relaxing and in one cell of its face, in Si, Y at 1.2 Å, Si at 2.3 Å"], "other_endings": [], "bonding": "shortest distance across 2.67 Å (Si–Se, the film's atom first); contacts within 1.17 times their covalent radii and 0.7 Å of both atoms' shortest: Si–Se 0.7 per nm² at 2.67 Å, Si–Sr 2.0 per nm² at 2.97–3.36 Å, Y–Se 2.0 per nm² at 2.97–3.51 Å, Y–Sr 0.7 per nm² at 3.55 Å", "structure": {"cell_A": [[7.439, 10.294, 0.0], [-7.439, 10.294, 0.0], [0.0, 0.0, 48.0]], "symbols": "Sr Se Se Sr Se Se Ge Ge Se Se Sr Se Se Sr Sr Se Se Sr Se Se Ge Ge Se Se Sr Se Se Sr Sr Se Se Sr Se Se Ge Ge Se Se Sr Se Se Sr Sr Se Se Sr Se Se Ge Ge Se Se Sr Se Se Sr Sr Se Se Sr Se Se Ge Ge Se Se Sr Se Se Sr Sr Se Se Sr Se Se Ge Ge Se Se Sr Se Se Sr Sr Se Se Sr Se Se Ge Ge Se Se Sr Se Se Sr Sr Se Se Sr Se Se Ge Ge Se Se Sr Se Se Sr Si Y Si Si Y Si Si Y Si Si Y Si Si Y Si Si Y Si Si Y Si Si Y Si Si Y Si Si Y Si Si Y Si Si Y Si Si Y Si Si Y Si Si Y Si Si Y Si Si Y Si Si Y Si Si Y Si Si Y Si Si Y Si Si Y Si Si Y Si Si Y Si Si Y Si Si Y Si Si Y Si Si Y Si Si Y Si Si Y Si Si Y Si Si Y Si Si Y Si Si Y Si Si Y Si Si Y Si", "substrate_atoms": 112, "positions_from_the_learned_potential_A": [[-7.15, 10.4, 6.7], [-1.46, 12.85, 6.82], [1.19, 7.54, 6.78], [3.9, 7.48, 8.22], [-4.73, 11.03, 8.37], [2.92, 4.49, 8.32], [-3.17, 12.86, 8.41], [0.19, 7.57, 8.94], [6.2, 9.45, 9.04], [-1.17, 16.0, 9.19], [0.46, 3.07, 9.35], [-2.2, 12.71, 10.58], [1.92, 7.65, 10.58], [-3.79, 10.26, 11.35], [-3.55, 15.35, 11.39], [-5.46, 12.87, 12.09], [5.12, 7.72, 12.15], [0.41, 7.72, 13.37], [-1.06, 10.92, 13.65], [-1.06, 14.82, 13.65], [0.28, 2.57, 13.73], [3.99, 7.72, 14.25], [2.66, 9.67, 14.33], [2.66, 5.77, 14.33], [-3.31, 12.87, 14.61], [1.4, 2.57, 15.83], [-1.74, 18.02, 15.89], [-7.44, 10.29, 16.63], [0.0, 5.15, 16.63], [-1.74, 12.87, 17.37], [1.4, 7.72, 17.43], [4.13, 7.72, 18.65], [-4.78, 10.92, 18.93], [2.66, 4.52, 18.93], [-3.44, 12.87, 19.01], [0.28, 7.72, 19.53], [6.37, 9.67, 19.61], [-1.06, 16.07, 19.61], [0.41, 2.57, 19.89], [-2.32, 12.87, 21.11], [1.98, 7.72, 21.17], [-3.64, 10.25, 21.85], [3.63, 5.07, 21.96], [-5.58, 12.81, 22.67], [5.09, 7.59, 22.84], [0.49, 8.24, 23.93], [-1.25, 10.78, 23.87], [-1.28, 14.55, 24.14], [0.06, 2.38, 24.22], [4.15, 7.6, 25.03], [2.85, 9.51, 25.43], [2.62, 5.78, 24.93], [-3.44, 12.56, 25.33], [1.12, 2.31, 26.36], [-1.36, 17.84, 26.45], [0.15, 5.25, 26.65], [0.29, 10.4, 6.7], [-1.46, 2.56, 6.82], [1.19, 17.84, 6.78], [-3.54, 7.48, 8.22], [2.71, 11.03, 8.37], [2.92, 14.79, 8.32], [4.27, 12.86, 8.41], [0.19, 17.86, 8.94], [-1.24, 9.45, 9.04], [-1.17, 5.71, 9.19], [0.46, 13.37, 9.35], [5.23, 12.71, 10.58], [-5.52, 7.65, 10.58], [3.65, 10.26, 11.35], [-3.55, 5.06, 11.39], [1.98, 12.87, 12.09], [-2.32, 7.72, 12.15], [0.41, 18.02, 13.37], [6.37, 10.92, 13.65], [-1.06, 4.52, 13.65], [0.28, 12.87, 13.73], [-3.44, 7.72, 14.25], [-4.78, 9.67, 14.33], [2.66, 16.07, 14.33], [4.13, 12.87, 14.61], [1.4, 12.87, 15.83], [-1.74, 7.72, 15.89], [0.0, 10.29, 16.63], [0.0, 15.44, 16.63], [-1.74, 2.57, 17.37], [1.4, 18.02, 17.43], [-3.31, 7.72, 18.65], [2.66, 10.92, 18.93], [2.66, 14.82, 18.93], [3.99, 12.87, 19.01], [0.28, 18.02, 19.53], [-1.06, 9.67, 19.61], [-1.06, 5.77, 19.61], [0.41, 12.87, 19.89], [5.12, 12.87, 21.11], [-5.46, 7.72, 21.17], [3.86, 10.25, 21.9], [3.7, 15.38, 21.93], [1.98, 12.74, 22.75], [-2.21, 7.62, 22.68], [0.42, 18.46, 23.86], [6.17, 10.78, 24.05], [-1.44, 4.21, 24.3], [0.09, 12.62, 24.19], [-3.3, 7.81, 24.77], [-4.66, 9.71, 24.92], [2.69, 16.23, 24.76], [3.92, 12.42, 25.5], [0.95, 12.41, 26.41], [-1.59, 7.91, 26.41], [0.46, 15.4, 26.45], [-4.42, 9.49, 41.3], [-4.84, 12.35, 40.25], [-1.95, 12.92, 39.02], [-3.19, 11.2, 37.9], [-3.6, 14.06, 36.71], [-3.19, 11.2, 35.58], [-4.43, 9.48, 34.5], [-4.83, 12.31, 33.37], [-1.97, 12.84, 32.16], [-3.17, 11.14, 30.97], [-3.69, 14.0, 29.92], [-3.12, 11.2, 28.69], [0.54, 16.35, 41.3], [0.12, 19.21, 40.25], [-4.43, 9.49, 39.02], [1.77, 18.06, 37.9], [-6.08, 10.63, 36.71], [1.77, 18.06, 35.58], [0.53, 16.35, 34.5], [0.12, 19.21, 33.35], [-4.39, 9.43, 32.14], [1.74, 18.07, 30.98], [-6.05, 10.6, 29.73], [1.79, 17.99, 28.7], [-1.94, 12.92, 41.3], [-2.36, 15.78, 40.25], [0.53, 16.35, 39.02], [-0.71, 14.63, 37.9], [-1.12, 17.49, 36.71], [-0.71, 14.63, 35.58], [-1.95, 12.92, 34.5], [-2.38, 15.8, 33.34], [0.47, 16.42, 32.17], [-0.69, 14.6, 31.17], [-1.33, 17.54, 29.38], [-0.94, 14.61, 28.95], [-1.11, 7.2, 41.3], [-1.53, 10.06, 40.25], [1.35, 10.63, 39.02], [0.12, 8.91, 37.9], [-0.29, 11.77, 36.71], [0.12, 8.91, 35.58], [-1.12, 7.2, 34.5], [-1.53, 10.03, 33.3], [1.35, 10.58, 32.13], [0.05, 8.89, 30.94], [-0.23, 11.77, 29.63], [0.71, 8.47, 28.73], [3.85, 14.07, 41.3], [-4.01, 6.63, 40.25], [-1.13, 7.2, 39.02], [-2.36, 5.48, 37.9], [-2.77, 8.34, 36.71], [-2.36, 5.48, 35.58], [3.84, 14.06, 34.5], [-4.04, 6.63, 33.35], [-1.17, 7.23, 32.17], [-2.44, 5.52, 31.09], [-2.57, 8.29, 29.13], [-2.4, 5.36, 28.83], [1.37, 10.64, 41.3], [0.95, 13.49, 40.25], [3.83, 14.06, 39.02], [2.6, 12.34, 37.9], [2.19, 15.2, 36.71], [2.6, 12.34, 35.58], [1.36, 10.63, 34.5], [0.94, 13.47, 33.37], [3.86, 14.05, 32.21], [2.58, 12.38, 31.1], [2.17, 15.22, 29.97], [2.62, 12.48, 28.82], [-0.28, 1.48, 41.3], [-0.7, 4.34, 40.25], [2.18, 4.91, 39.02], [0.95, 3.19, 37.9], [0.54, 6.05, 36.71], [0.95, 3.19, 35.58], [-0.29, 1.48, 34.5], [-0.71, 4.34, 33.4], [2.23, 4.92, 32.2], [0.99, 3.13, 31.21], [0.41, 5.83, 30.15], [0.93, 3.15, 28.91], [4.68, 8.35, 41.3], [4.26, 11.21, 40.25], [-0.3, 1.48, 39.02], [5.9, 10.06, 37.9], [5.49, 12.92, 36.71], [5.91, 10.06, 35.58], [4.67, 8.34, 34.5], [4.24, 11.18, 33.36], [-0.29, 1.43, 32.2], [5.97, 10.02, 31.04], [5.53, 12.92, 29.93], [5.97, 10.15, 28.76], [2.2, 4.92, 41.3], [1.78, 7.77, 40.25], [4.66, 8.34, 39.02], [3.42, 6.62, 37.9], [3.02, 9.48, 36.71], [3.43, 6.62, 35.58], [2.19, 4.91, 34.5], [1.76, 7.77, 33.35], [4.65, 8.35, 32.14], [3.43, 6.63, 30.99], [3.2, 9.75, 29.8], [2.84, 6.94, 28.74]], "relaxed_positions_A": [[-7.15, 10.4, 6.7], [-1.46, 12.85, 6.82], [1.19, 7.54, 6.78], [3.9, 7.48, 8.22], [-4.73, 11.03, 8.37], [2.92, 4.49, 8.32], [-3.17, 12.86, 8.41], [0.19, 7.57, 8.94], [6.2, 9.45, 9.04], [-1.17, 16.0, 9.19], [0.46, 3.07, 9.35], [-2.2, 12.71, 10.58], [1.92, 7.65, 10.58], [-3.79, 10.26, 11.35], [-3.55, 15.35, 11.39], [-5.46, 12.87, 12.09], [5.12, 7.72, 12.15], [0.41, 7.72, 13.37], [-1.06, 10.92, 13.65], [-1.06, 14.82, 13.65], [0.28, 2.57, 13.73], [3.99, 7.72, 14.25], [2.66, 9.67, 14.33], [2.66, 5.77, 14.33], [-3.31, 12.87, 14.61], [1.4, 2.57, 15.83], [-1.74, 18.02, 15.89], [-7.44, 10.29, 16.63], [0.0, 5.15, 16.63], [-1.74, 12.87, 17.37], [1.4, 7.72, 17.43], [4.13, 7.72, 18.65], [-4.78, 10.92, 18.93], [2.66, 4.52, 18.93], [-3.44, 12.87, 19.01], [0.28, 7.72, 19.53], [6.37, 9.67, 19.61], [-1.06, 16.07, 19.61], [0.41, 2.57, 19.89], [-2.32, 12.87, 21.11], [1.98, 7.72, 21.17], [-3.64, 10.25, 21.86], [3.64, 5.09, 21.95], [-5.56, 12.82, 22.68], [5.11, 7.59, 22.84], [0.48, 8.22, 23.95], [-1.26, 10.78, 23.9], [-1.27, 14.57, 24.14], [0.06, 2.39, 24.23], [4.17, 7.6, 25.02], [2.86, 9.53, 25.35], [2.63, 5.78, 24.92], [-3.46, 12.6, 25.27], [1.11, 2.29, 26.39], [-1.37, 17.83, 26.5], [0.14, 5.27, 26.65], [0.29, 10.4, 6.7], [-1.46, 2.56, 6.82], [1.19, 17.84, 6.78], [-3.54, 7.48, 8.22], [2.71, 11.03, 8.37], [2.92, 14.79, 8.32], [4.27, 12.86, 8.41], [0.19, 17.86, 8.94], [-1.24, 9.45, 9.04], [-1.17, 5.71, 9.19], [0.46, 13.37, 9.35], [5.23, 12.71, 10.58], [-5.52, 7.65, 10.58], [3.65, 10.26, 11.35], [-3.55, 5.06, 11.39], [1.98, 12.87, 12.09], [-2.32, 7.72, 12.15], [0.41, 18.02, 13.37], [6.37, 10.92, 13.65], [-1.06, 4.52, 13.65], [0.28, 12.87, 13.73], [-3.44, 7.72, 14.25], [-4.78, 9.67, 14.33], [2.66, 16.07, 14.33], [4.13, 12.87, 14.61], [1.4, 12.87, 15.83], [-1.74, 7.72, 15.89], [0.0, 10.29, 16.63], [0.0, 15.44, 16.63], [-1.74, 2.57, 17.37], [1.4, 18.02, 17.43], [-3.31, 7.72, 18.65], [2.66, 10.92, 18.93], [2.66, 14.82, 18.93], [3.99, 12.87, 19.01], [0.28, 18.02, 19.53], [-1.06, 9.67, 19.61], [-1.06, 5.77, 19.61], [0.41, 12.87, 19.89], [5.12, 12.87, 21.11], [-5.46, 7.72, 21.17], [3.85, 10.25, 21.9], [3.7, 15.39, 21.93], [1.98, 12.75, 22.75], [-2.21, 7.62, 22.69], [0.43, 18.43, 23.9], [6.18, 10.78, 24.05], [-1.41, 4.25, 24.28], [0.08, 12.63, 24.2], [-3.29, 7.82, 24.79], [-4.66, 9.72, 24.9], [2.71, 16.21, 24.78], [3.92, 12.46, 25.43], [0.97, 12.41, 26.42], [-1.61, 7.94, 26.48], [0.46, 15.39, 26.44], [-4.41, 9.49, 41.26], [-4.83, 12.35, 40.21], [-1.95, 12.92, 38.99], [-3.18, 11.2, 37.87], [-3.59, 14.06, 36.67], [-3.18, 11.2, 35.55], [-4.42, 9.49, 34.46], [-4.82, 12.32, 33.35], [-1.97, 12.85, 32.13], [-3.15, 11.14, 30.97], [-3.71, 14.0, 29.92], [-3.15, 11.24, 28.7], [0.55, 16.36, 41.26], [0.13, 19.21, 40.21], [-4.43, 9.49, 38.99], [1.78, 18.06, 37.87], [-6.07, 10.63, 36.67], [1.78, 18.06, 35.55], [0.54, 16.35, 34.46], [0.12, 19.2, 33.33], [-4.37, 9.45, 32.1], [1.78, 18.07, 30.99], [-6.06, 10.63, 29.78], [1.78, 18.01, 28.71], [-1.93, 12.92, 41.26], [-2.35, 15.78, 40.21], [0.53, 16.35, 38.99], [-0.7, 14.63, 37.87], [-1.11, 17.49, 36.67], [-0.7, 14.63, 35.55], [-1.94, 12.92, 34.46], [-2.39, 15.79, 33.32], [0.48, 16.43, 32.13], [-0.69, 14.62, 31.17], [-1.2, 17.55, 29.5], [-0.92, 14.6, 28.96], [-1.11, 7.2, 41.26], [-1.53, 10.06, 40.21], [1.36, 10.63, 38.99], [0.12, 8.91, 37.87], [-0.29, 11.77, 36.67], [0.12, 8.91, 35.55], [-1.12, 7.2, 34.46], [-1.51, 10.04, 33.28], [1.34, 10.59, 32.1], [0.11, 8.87, 30.92], [-0.2, 11.83, 29.67], [0.75, 8.45, 28.7], [3.85, 14.07, 41.26], [-4.01, 6.63, 40.21], [-1.12, 7.2, 38.99], [-2.36, 5.48, 37.87], [-2.77, 8.34, 36.67], [-2.36, 5.48, 35.55], [3.84, 14.06, 34.46], [-4.02, 6.63, 33.34], [-1.17, 7.26, 32.14], [-2.42, 5.52, 31.09], [-2.65, 8.28, 29.24], [-2.43, 5.34, 28.83], [1.37, 10.64, 41.26], [0.95, 13.49, 40.21], [3.84, 14.06, 38.99], [2.6, 12.34, 37.87], [2.19, 15.2, 36.67], [2.6, 12.34, 35.55], [1.36, 10.63, 34.46], [0.95, 13.48, 33.36], [3.85, 14.06, 32.18], [2.58, 12.36, 31.1], [2.16, 15.21, 30.0], [2.67, 12.46, 28.83], [-0.28, 1.49, 41.26], [-0.7, 4.34, 40.21], [2.18, 4.91, 38.99], [0.95, 3.19, 37.87], [0.54, 6.05, 36.67], [0.95, 3.19, 35.55], [-0.29, 1.48, 34.46], [-0.7, 4.35, 33.38], [2.23, 4.93, 32.18], [0.98, 3.15, 31.18], [0.41, 5.84, 30.14], [0.93, 3.19, 28.9], [4.68, 8.35, 41.26], [4.26, 11.21, 40.21], [-0.3, 1.48, 38.99], [5.91, 10.06, 37.87], [5.5, 12.92, 36.67], [5.91, 10.06, 35.55], [4.67, 8.34, 34.46], [4.25, 11.17, 33.35], [-0.29, 1.41, 32.17], [5.95, 10.01, 31.03], [5.52, 12.92, 29.98], [5.97, 10.18, 28.76], [2.2, 4.92, 41.26], [1.78, 7.78, 40.21], [4.66, 8.34, 38.99], [3.43, 6.63, 37.87], [3.02, 9.49, 36.67], [3.43, 6.63, 35.55], [2.19, 4.91, 34.46], [1.77, 7.77, 33.33], [4.65, 8.33, 32.12], [3.39, 6.66, 30.96], [3.18, 9.71, 29.86], [2.81, 6.96, 28.71]], "largest_force_eV_per_A": 0.055}, "notes_on_the_results": {"warnings": ["Sr₂GeSe₄'s bare levels, and so the dipole, are those of its partly filled plane, and may be far from a real surface's. So may the line-up, where the crystals hardly bond."]}, "run_times": ["structure search with the learned potential PET-MAD and D3 (220 atoms): 395 s on 16 vCPUs (AMD EPYC).", "r²SCAN+rVV10 potentials and edges of a bulk crystal in our DFT code (14 atoms): 10 s on 16 vCPUs (AMD EPYC).", "HSE06 band edges of a bulk crystal in our DFT code (14 atoms): 34 s on 16 vCPUs (AMD EPYC).", "r²SCAN+rVV10 relaxation of a slab in our DFT code, 3 runs (108 to 220 atoms): 213 to 1,294 s each on 16 vCPUs (AMD EPYC, Intel Xeon).", "r²SCAN+rVV10 single point of a slab in our DFT code (220 atoms): 474 s on 60 vCPUs (AMD EPYC).", "r²SCAN+rVV10 single point of a slab in our DFT code, 2 runs (108 to 112 atoms): 236 to 347 s each on 16 vCPUs (Intel Xeon)."]}